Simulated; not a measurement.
{"series": "The 180° wall on (100), with the tetragonal pattern reversed and the polar layers in register, moving so that the threefold oxygens pass through the cations' plane, into the next tetrahedron along c, with an interstitial O, with a charge of −2, at (0, 0, 0.5) of the non-polar parent's cell, in a supercell of 192 sites", "what_changes": "the crystal", "about": "These values are gathered from the members' own records, and the series may have further members that aren't given here. A pair of members is compared in the methods that have both. The methods disagree on it if two put it in opposite orders, each by more than any stated margin, and it's otherwise too close to tell if one is within that margin. Signs are counted likewise. A percentage is null where the mean size is within the margin. Agreement between methods doesn't show that they're right.", "quantities": [{"quantity": "the defect's binding energy to the wall, in eV", "methods_and_checks": ["Plane-wave PAW DFT at 0 K in the DFT code. The structures are r²SCAN+rVV10's, and the other methods are single points on those, scaled to their own lattices. No measured binding energy was found. In cells of 1.5 to 2.25 times the area, those of 54 cases in wurtzites changed on average by 7% of their mean size (one more took another form), three in PbTiO₃ by 27% and nine in HfO₂ by 23%."], "members": [{"member": "HfO₂", "note": "In 1 of the 11 states, which are marked below, the interstitial has left the cage where it was put. Their energies include that hop, so no binding, barrier or difference between the domains is given that would rest on them. In 1 of the 7 relaxed structures, which are marked below, a host atom lies over 1 Å from its place in the clean cell, so the defect has changed its form there. Any value that rests on them includes that change, which in so narrow a cell can take in a whole layer of oxygen. Such a layer can be half reversed, so the wall's stated distances are then only nominal, a lower form at one place may have been refused as another's, and one step's barrier isn't like for like with other defects'. The extra oxygen is just like the host's, and can hold its own layer partly reversed. So two neighbouring places below can be the same wall with that oxygen moved sideways, and no one barrier is given for a step through the defect. At 2 of its places the flat wall was no minimum, and all or part of it moved with no barrier.", "r²SCAN+rVV10": 0.372, "r²SCAN": 0.378, "PBEsol": 0.371, "LDA": 0.388, "HSE06": 0.406}, {"member": "Hf₀.₅Zr₀.₅O₂ (ordered, in planes that alternate along c)", "note": "The extra oxygen is just like the host's, and can hold its own layer partly reversed. So two neighbouring places below can be the same wall with that oxygen moved sideways, and no one barrier is given for a step through the defect. At 3 of its places the flat wall was no minimum, and all or part of it moved with no barrier.", "r²SCAN+rVV10": 0.367, "r²SCAN": 0.376, "PBEsol": 0.372, "LDA": 0.391, "HSE06": 0.406}], "agreement": {"margin": 0.02, "all methods": {"on_each_member's_sign": {"agree": 2, "disagree": 0}, "on_each_pair's_order": {"agree": 0, "disagree": 0, "too_close_to_tell": 1}}, "r²SCAN against r²SCAN+rVV10": {"on_each_member's_sign": {"agree": 2, "disagree": 0}, "on_each_pair's_order": {"agree": 0, "disagree": 0, "too_close_to_tell": 1}, "mean_difference": 0.0075, "mean_absolute_difference_as_percent_of_the_mean_size": 2.0, "mean_absolute_difference_in_changes_between_members_as_percent_of_their_mean_size": null}, "PBEsol against r²SCAN+rVV10": {"on_each_member's_sign": {"agree": 2, "disagree": 0}, "on_each_pair's_order": {"agree": 0, "disagree": 0, "too_close_to_tell": 1}, "mean_difference": 0.002, "mean_absolute_difference_as_percent_of_the_mean_size": 0.8, "mean_absolute_difference_in_changes_between_members_as_percent_of_their_mean_size": null}, "LDA against r²SCAN+rVV10": {"on_each_member's_sign": {"agree": 2, "disagree": 0}, "on_each_pair's_order": {"agree": 0, "disagree": 0, "too_close_to_tell": 1}, "mean_difference": 0.02, "mean_absolute_difference_as_percent_of_the_mean_size": 5.4, "mean_absolute_difference_in_changes_between_members_as_percent_of_their_mean_size": null}, "HSE06 against r²SCAN+rVV10": {"on_each_member's_sign": {"agree": 2, "disagree": 0}, "on_each_pair's_order": {"agree": 0, "disagree": 0, "too_close_to_tell": 1}, "mean_difference": 0.0365, "mean_absolute_difference_as_percent_of_the_mean_size": 9.9, "mean_absolute_difference_in_changes_between_members_as_percent_of_their_mean_size": null}}}]}